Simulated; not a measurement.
{"series": "Thermal ALD on Ir(100) from Ir(EtCp)(chd)", "what_changes": "the co-reactant", "about": "These values are gathered from the members' own records, and the series may have further members that aren't given here. A pair of members is compared in the methods that have both. The methods disagree on it if two put it in opposite orders, each by more than any stated margin, and it's otherwise too close to tell if one is within that margin. Signs are counted likewise. A percentage is null where the mean size is within the margin. Agreement between methods doesn't show that they're right.", "quantities": [{"quantity": "the lowest temperature at which the film grows, limited or not, in K", "methods_and_checks": ["Our own mean-field simulations of thermal ALD on one face of the film, every 25 °C from 50 to 650 °C, with rate constants from plane-wave DFT: rev-vdW-DF2's structures and vibrations, and each functional's single points. Doses are 10 Pa of the precursor for 2 s and 100 Pa of each co-reactant for 10 s. optB88-vdW is close kin to rev-vdW-DF2, and RPBE has no dispersion, which can give a molecule a false barrier to landing. The model has only the film's own surface and buries free carbon only where a quantity says so, so it can miss the decomposition that ends a real window. It assumes that by-products never return, so that an uphill cycle can run, that a dose of Si or B limits itself, and that just one layer of a compound film can react in a cycle, and mixes freely. It also assumes that H and a co-reactant's own species don't crowd the precursor's, though in DFT's layers they do. Many windows rest on that, so a note gives rev-vdW-DF2's value with shared crowding where it differs. Each cycle has its own list of steps, whose choice can change a carbon-bearing precursor's growth hundreds of times, and decide whether there is any. A full layer can jam, since a step's products need their whole size in it, which can give a false lack of growth. Growth can be very sensitive to those sizes: making one residue 7% smaller cut one cycle's a hundredfold, and giving fragments that differ only in H their own sizes, in place of one, moved some onsets by over 200 K, in several functionals alike. Growth counts as the film's where it's near its composition, the precursor doesn't go on depositing with its residues, and no one foreign solid stays favoured, with over one atom a nm² of its foreign elements on the face, through all the doses (in unlimited growth, the precursor's) of the last cycle, or of most of the last ones where they swing. One usually is after some dose, so a real film may be impure. Growth doesn't count as self-limited where a longer dose of the precursor, or of a co-reactant with Al or Zn, was found to raise the deposit steeply, to several layers. All four functionals put every checked deposition from a halide, a carbonyl or RuO4 too far uphill, by about half of its enthalpy's mean size, so a lack of growth, or etching, may be false even where they agree. This model missed our pass mark against published processes (70% of each outcome right, and temperatures within 50 K, better than guessing their median and 75% in order). So did an earlier version, whose cases guided its changes. It ran at its own doses, on flat faces, and is fitted to no case, but wasn't built blind to any. Growth counted, self-limited or not, at any temperature that the paper tried, unless one foreign solid stayed favoured. The figures are rev-vdW-DF2's. Its new cases are too few for a pass. Of 6 processes that grew the metal, it grew it in 3, but all of those are just old cases with one more dose. In 6 that grew an oxide or a nitride, it grew no metal, but nothing else either. For 7 precursors, its temperatures of decomposition were a mean 219 K from the published ones (42% of the absolute temperature; +162 K with its sign), or 120 K (23%; +40 K) if their carbon can become graphite, against 85 K for guessing their median. Many of the published ones are only upper bounds, and one is disputed. On the old cases, which are no test of the changes, it grew the metal in 19 of the 24 that did (RPBE in 4, and rev-vdW-DF2 in 2 if every adsorbate crowds every other), and wrongly in 3 of the 11 that didn't. It was off by 78 K (16%; +58 K) in 18 lowest reported temperatures of growth, against 47 K for guessing, and by 267 K (50%; +255 K) in 8 of decomposition, or 126 K (24%; +37 K) with graphite, against 86 K. Temperatures outside 50 to 650 °C count as those ends, and without graphite 9 of the 15 precursors didn't decompose below 650 °C. Most of the processes that grew the metal burn the ligands of Ru, Rh or Ir, and none confirms the model's growth from a chloride, or of a silicide or an aluminide. The model also missed our pass mark on published processes for Co, Cu, Ni, Pt, W and four nitrides, with no silicide or aluminide among them. They were listed beforehand, but the model was then changed after runs on closely related cycles, and a few weren't calculated. In rev-vdW-DF2 it grew the metal in 13 of 15 that did (7 if every adsorbate crowds every other, and 4 in RPBE), though two of those were only a Cu precursor's own decomposition. The count stayed at 13 until more of nitrogen's steps were added, which made it 14, but that came after these results had been seen, so the gain is no test. It grew the metal in just 2 of 12 more that had been set aside as poorer tests. It grew a conducting nitride in 2 of 10 that did, and only from 450 °C. Of 28 that gave an oxide, another nitride or nothing, it wrongly grew the conductor in 11 (4 with that crowding), and nothing in 14. With O₂ or O₃ as the only co-reactant, all 12 processes of Co, Cu, Ni and W really gave oxides, but it gave the metal in 7. It was off by a mean 122 K (23% of the absolute temperature; +89 K with its sign) in 11 lowest reported temperatures of growth, most of all on the nitrides, against 79 K for guessing their median. In 11 temperatures of decomposition, many only bounds and none on Cu or Ni, it was off by 264 K (51%; +264 K), or 135 K (26%; +84 K) with graphite, against 66 K. Those figures count as 650 °C the 2 that didn't grow below that, and the 7 that didn't decompose (1 with graphite)."], "members": [{"member": "CH3OH", "note": "None up to 923 K in rev-vdW-DF2, r²SCAN+rVV10, optB88-vdW and RPBE. The precursor's carbon has no sink in the model's main runs, so any that stays shuts the face, and limits the growth by assumption. A lack of deposition by the precursor alone, or a window's upper end, is therefore no sign that it's stable. In the other limit, if its carbon can also become graphite with no barrier, which may be too easy, the precursor alone first goes on depositing at 300 °C in rev-vdW-DF2. Only bare C atoms and chains become graphite, so any other fragments can jam the face, and delay that by over 100 K."}, {"member": "H2", "note": "None up to 923 K in RPBE. With shared crowding, 673 K. At 350 °C rev-vdW-DF2 favours solid C after Ir(EtCp)(chd), by 0.88 eV an atom. The model keeps such atoms on top, for another dose to remove, so a real film may be less pure, or that solid. The precursor's carbon has no sink in the model's main runs, so any that stays shuts the face, and limits the growth by assumption. A lack of deposition by the precursor alone, or a window's upper end, is therefore no sign that it's stable. In the other limit, if its carbon can also become graphite with no barrier, which may be too easy, the precursor alone first goes on depositing at 300 °C in rev-vdW-DF2. Only bare C atoms and chains become graphite, so any other fragments can jam the face, and delay that by over 100 K.", "rev-vdW-DF2": 548.0, "r²SCAN+rVV10": 598.0, "optB88-vdW": 523.0}, {"member": "H2O", "note": "None up to 923 K in RPBE. With shared crowding, none. At 325 °C rev-vdW-DF2 favours solid C after Ir(EtCp)(chd), by 0.63 eV an atom. The model keeps such atoms on top, for another dose to remove, so a real film may be less pure, or that solid. The precursor's carbon has no sink in the model's main runs, so any that stays shuts the face, and limits the growth by assumption. A lack of deposition by the precursor alone, or a window's upper end, is therefore no sign that it's stable. In the other limit, if its carbon can also become graphite with no barrier, which may be too easy, the precursor alone first goes on depositing at 300 °C in rev-vdW-DF2. Only bare C atoms and chains become graphite, so any other fragments can jam the face, and delay that by over 100 K. At 300 °C in r²SCAN+rVV10 the cycles don't settle, but swing, and their mean is given. Such swings need the model's uniform layer, and may not be real.", "rev-vdW-DF2": 523.0, "r²SCAN+rVV10": 598.0, "optB88-vdW": 523.0}, {"member": "HCOOH", "note": "None up to 923 K in RPBE. With shared crowding, none. The cycles already deposit from 573 K in rev-vdW-DF2 (solid C), 723 K in r²SCAN+rVV10 (solid C) and 573 K in optB88-vdW (solid C), and only the favouring of that solid keeps this from counting. How much of it would form wasn't calculated. The precursor's carbon has no sink in the model's main runs, so any that stays shuts the face, and limits the growth by assumption. A lack of deposition by the precursor alone, or a window's upper end, is therefore no sign that it's stable. In the other limit, if its carbon can also become graphite with no barrier, which may be too easy, the precursor alone first goes on depositing at 300 °C in rev-vdW-DF2. Only bare C atoms and chains become graphite, so any other fragments can jam the face, and delay that by over 100 K. At 325 °C in optB88-vdW the cycles don't settle, but swing, and their mean is given. Such swings need the model's uniform layer, and may not be real.", "rev-vdW-DF2": 798.0, "r²SCAN+rVV10": 898.0, "optB88-vdW": 798.0}, {"member": "N2H4", "note": "None up to 923 K in RPBE. With shared crowding, 698 K. The cycles already deposit from 573 K in optB88-vdW (solid C), and only the favouring of that solid keeps this from counting. How much of it would form wasn't calculated. At 375 °C rev-vdW-DF2 favours solid C after Ir(EtCp)(chd), by 0.78 eV an atom. The model keeps such atoms on top, for another dose to remove, so a real film may be less pure, or that solid. The precursor's carbon has no sink in the model's main runs, so any that stays shuts the face, and limits the growth by assumption. A lack of deposition by the precursor alone, or a window's upper end, is therefore no sign that it's stable. In the other limit, if its carbon can also become graphite with no barrier, which may be too easy, the precursor alone first goes on depositing at 300 °C in rev-vdW-DF2. Only bare C atoms and chains become graphite, so any other fragments can jam the face, and delay that by over 100 K. At 325 °C in r²SCAN+rVV10; 300 to 325 °C in optB88-vdW the cycles don't settle, but swing, and their mean is given. Such swings need the model's uniform layer, and may not be real.", "rev-vdW-DF2": 598.0, "r²SCAN+rVV10": 623.0, "optB88-vdW": 598.0}, {"member": "NH3", "note": "None up to 923 K in RPBE. With shared crowding, none. The cycles already deposit from 648 K in r²SCAN+rVV10 (solid C) and 598 K in optB88-vdW (solid C), and only the favouring of that solid keeps this from counting. How much of it would form wasn't calculated. At 375 °C, in most or all of the last cycles, rev-vdW-DF2 favours solid C after Ir(EtCp)(chd), by 0.87 eV an atom. The model keeps such atoms on top, for another dose to remove, so a real film may be less pure, or that solid. The precursor's carbon has no sink in the model's main runs, so any that stays shuts the face, and limits the growth by assumption. A lack of deposition by the precursor alone, or a window's upper end, is therefore no sign that it's stable. In the other limit, if its carbon can also become graphite with no barrier, which may be too easy, the precursor alone first goes on depositing at 300 °C in rev-vdW-DF2. Only bare C atoms and chains become graphite, so any other fragments can jam the face, and delay that by over 100 K. At 350 to 375 °C in rev-vdW-DF2; 325 to 350 °C in optB88-vdW the cycles don't settle, but swing, and their mean is given. Such swings need the model's uniform layer, and may not be real.", "rev-vdW-DF2": 623.0, "r²SCAN+rVV10": 673.0, "optB88-vdW": 623.0}, {"member": "O2", "note": "None up to 923 K in RPBE. With shared crowding, none. The cycles already deposit from 348 K in rev-vdW-DF2 (solid IrO2) and 398 K in optB88-vdW (solid IrO2), and only the favouring of that solid keeps this from counting. How much of it would form wasn't calculated. At 225 °C rev-vdW-DF2 favours solid C after Ir(EtCp)(chd), by 0.38 eV an atom; and IrO2 after O2, by 0.49 eV an atom. The model keeps such atoms on top, for another dose to remove, so a real film may be less pure, or that solid. The precursor's carbon has no sink in the model's main runs, so any that stays shuts the face, and limits the growth by assumption. A lack of deposition by the precursor alone, or a window's upper end, is therefore no sign that it's stable. In the other limit, if its carbon can also become graphite with no barrier, which may be too easy, the precursor alone first goes on depositing at 300 °C in rev-vdW-DF2. Only bare C atoms and chains become graphite, so any other fragments can jam the face, and delay that by over 100 K. IrO2 or IrO3 leaves as fast as its vapour pressure in the model allows at 325 to 650 °C in rev-vdW-DF2; 500 to 650 °C in r²SCAN+rVV10; 350 to 650 °C in optB88-vdW. That rate is an upper bound, and the pressure can be several powers of ten off, so any etching, onset or end of growth there is unsure. Up to 400 °C the film is etched as IrO3 in only some functionals (400 °C in rev-vdW-DF2; 400 °C in optB88-vdW; 50 to 400 °C in RPBE), so that may be their error. At 50 °C that gas's vapour pressure is about 1e-21 Pa in rev-vdW-DF2, 1e-30 Pa in r²SCAN+rVV10, 1e-22 Pa in optB88-vdW and 1e2 Pa in RPBE.", "rev-vdW-DF2": 373.0, "r²SCAN+rVV10": 448.0, "optB88-vdW": 423.0}, {"member": "O2 and then H2", "note": "None up to 923 K in RPBE. Perhaps lower in rev-vdW-DF2 and optB88-vdW. At 200 °C rev-vdW-DF2 favours solid C after Ir(EtCp)(chd), by 0.35 eV an atom; and IrO2 after O2, by 0.51 eV an atom. The model keeps such atoms on top, for another dose to remove, so a real film may be less pure, or that solid. The precursor's carbon has no sink in the model's main runs, so any that stays shuts the face, and limits the growth by assumption. A lack of deposition by the precursor alone, or a window's upper end, is therefore no sign that it's stable. In the other limit, if its carbon can also become graphite with no barrier, which may be too easy, the precursor alone first goes on depositing at 300 °C in rev-vdW-DF2. Only bare C atoms and chains become graphite, so any other fragments can jam the face, and delay that by over 100 K. IrO2 or IrO3 leaves as fast as its vapour pressure in the model allows at 325 to 650 °C in rev-vdW-DF2; 500 to 650 °C in r²SCAN+rVV10; 350 to 650 °C in optB88-vdW. That rate is an upper bound, and the pressure can be several powers of ten off, so any etching, onset or end of growth there is unsure. At 200 °C in r²SCAN+rVV10 the cycles don't settle, but swing, and their mean is given. Such swings need the model's uniform layer, and may not be real. Up to 400 °C the film is etched as IrO3 in only some functionals (375 to 400 °C in rev-vdW-DF2; 400 °C in optB88-vdW; 50 to 400 °C in RPBE), so that may be their error. At 50 °C that gas's vapour pressure is about 1e-21 Pa in rev-vdW-DF2, 1e-30 Pa in r²SCAN+rVV10, 1e-22 Pa in optB88-vdW and 1e2 Pa in RPBE.", "rev-vdW-DF2": 323.0, "r²SCAN+rVV10": 448.0, "optB88-vdW": 323.0}, {"member": "O3", "note": "None up to 923 K in RPBE. With shared crowding, none. The cycles already deposit from 348 K in rev-vdW-DF2 (solid IrO2) and 398 K in optB88-vdW (solid IrO2), and only the favouring of that solid keeps this from counting. How much of it would form wasn't calculated. At 225 °C rev-vdW-DF2 favours solid C after Ir(EtCp)(chd), by 0.38 eV an atom; and IrO2 after O3, by 0.49 eV an atom. The model keeps such atoms on top, for another dose to remove, so a real film may be less pure, or that solid. The precursor's carbon has no sink in the model's main runs, so any that stays shuts the face, and limits the growth by assumption. A lack of deposition by the precursor alone, or a window's upper end, is therefore no sign that it's stable. In the other limit, if its carbon can also become graphite with no barrier, which may be too easy, the precursor alone first goes on depositing at 300 °C in rev-vdW-DF2. Only bare C atoms and chains become graphite, so any other fragments can jam the face, and delay that by over 100 K. IrO2 or IrO3 leaves as fast as its vapour pressure in the model allows at 325 to 650 °C in rev-vdW-DF2; 500 to 650 °C in r²SCAN+rVV10; 350 to 650 °C in optB88-vdW. That rate is an upper bound, and the pressure can be several powers of ten off, so any etching, onset or end of growth there is unsure. Up to 400 °C the film is etched as IrO3 in only some functionals (400 °C in rev-vdW-DF2; 400 °C in optB88-vdW; 50 to 400 °C in RPBE), so that may be their error. At 50 °C that gas's vapour pressure is about 1e-21 Pa in rev-vdW-DF2, 1e-30 Pa in r²SCAN+rVV10, 1e-22 Pa in optB88-vdW and 1e2 Pa in RPBE.", "rev-vdW-DF2": 373.0, "r²SCAN+rVV10": 448.0, "optB88-vdW": 423.0}, {"member": "O3 and then H2", "note": "None up to 923 K in RPBE. Perhaps lower in rev-vdW-DF2 and optB88-vdW. At 200 °C rev-vdW-DF2 favours solid C after Ir(EtCp)(chd), by 0.35 eV an atom; and IrO2 after O3, by 0.51 eV an atom. The model keeps such atoms on top, for another dose to remove, so a real film may be less pure, or that solid. The precursor's carbon has no sink in the model's main runs, so any that stays shuts the face, and limits the growth by assumption. A lack of deposition by the precursor alone, or a window's upper end, is therefore no sign that it's stable. In the other limit, if its carbon can also become graphite with no barrier, which may be too easy, the precursor alone first goes on depositing at 300 °C in rev-vdW-DF2. Only bare C atoms and chains become graphite, so any other fragments can jam the face, and delay that by over 100 K. IrO2 or IrO3 leaves as fast as its vapour pressure in the model allows at 325 to 650 °C in rev-vdW-DF2; 500 to 650 °C in r²SCAN+rVV10; 350 to 650 °C in optB88-vdW. That rate is an upper bound, and the pressure can be several powers of ten off, so any etching, onset or end of growth there is unsure. At 200 °C in r²SCAN+rVV10 the cycles don't settle, but swing, and their mean is given. Such swings need the model's uniform layer, and may not be real. Up to 400 °C the film is etched as IrO3 in only some functionals (375 to 400 °C in rev-vdW-DF2; 400 °C in optB88-vdW; 50 to 400 °C in RPBE), so that may be their error. At 50 °C that gas's vapour pressure is about 1e-21 Pa in rev-vdW-DF2, 1e-30 Pa in r²SCAN+rVV10, 1e-22 Pa in optB88-vdW and 1e2 Pa in RPBE.", "rev-vdW-DF2": 323.0, "r²SCAN+rVV10": 448.0, "optB88-vdW": 323.0}], "agreement": {"margin": 25.0, "all methods": {"on_each_member's_sign": {"agree": 9, "disagree": 0}, "on_each_pair's_order": {"agree": 26, "disagree": 0, "too_close_to_tell": 10}}, "r²SCAN+rVV10 against rev-vdW-DF2": {"on_each_member's_sign": {"agree": 9, "disagree": 0}, "on_each_pair's_order": {"agree": 26, "disagree": 0, "too_close_to_tell": 10}, "mean_difference": 77.8, "mean_absolute_difference_as_percent_of_the_mean_size": 15.6, "mean_absolute_difference_in_changes_between_members_as_percent_of_their_mean_size": 21.2}, "optB88-vdW against rev-vdW-DF2": {"on_each_member's_sign": {"agree": 9, "disagree": 0}, "on_each_pair's_order": {"agree": 32, "disagree": 0, "too_close_to_tell": 4}, "mean_difference": 8.33, "mean_absolute_difference_as_percent_of_the_mean_size": 2.8, "mean_absolute_difference_in_changes_between_members_as_percent_of_their_mean_size": 13.1}}}, {"quantity": "the width of the film's window of self-limited growth up to 400 °C, in K (25 for each temperature in it)", "methods_and_checks": ["Our own mean-field simulations of thermal ALD on one face of the film, every 25 °C from 50 to 650 °C, with rate constants from plane-wave DFT: rev-vdW-DF2's structures and vibrations, and each functional's single points. Doses are 10 Pa of the precursor for 2 s and 100 Pa of each co-reactant for 10 s. optB88-vdW is close kin to rev-vdW-DF2, and RPBE has no dispersion, which can give a molecule a false barrier to landing. The model has only the film's own surface and buries free carbon only where a quantity says so, so it can miss the decomposition that ends a real window. It assumes that by-products never return, so that an uphill cycle can run, that a dose of Si or B limits itself, and that just one layer of a compound film can react in a cycle, and mixes freely. It also assumes that H and a co-reactant's own species don't crowd the precursor's, though in DFT's layers they do. Many windows rest on that, so a note gives rev-vdW-DF2's value with shared crowding where it differs. Each cycle has its own list of steps, whose choice can change a carbon-bearing precursor's growth hundreds of times, and decide whether there is any. A full layer can jam, since a step's products need their whole size in it, which can give a false lack of growth. Growth can be very sensitive to those sizes: making one residue 7% smaller cut one cycle's a hundredfold, and giving fragments that differ only in H their own sizes, in place of one, moved some onsets by over 200 K, in several functionals alike. Growth counts as the film's where it's near its composition, the precursor doesn't go on depositing with its residues, and no one foreign solid stays favoured, with over one atom a nm² of its foreign elements on the face, through all the doses (in unlimited growth, the precursor's) of the last cycle, or of most of the last ones where they swing. One usually is after some dose, so a real film may be impure. Growth doesn't count as self-limited where a longer dose of the precursor, or of a co-reactant with Al or Zn, was found to raise the deposit steeply, to several layers. All four functionals put every checked deposition from a halide, a carbonyl or RuO4 too far uphill, by about half of its enthalpy's mean size, so a lack of growth, or etching, may be false even where they agree. This model missed our pass mark against published processes (70% of each outcome right, and temperatures within 50 K, better than guessing their median and 75% in order). So did an earlier version, whose cases guided its changes. It ran at its own doses, on flat faces, and is fitted to no case, but wasn't built blind to any. Growth counted, self-limited or not, at any temperature that the paper tried, unless one foreign solid stayed favoured. The figures are rev-vdW-DF2's. Its new cases are too few for a pass. Of 6 processes that grew the metal, it grew it in 3, but all of those are just old cases with one more dose. In 6 that grew an oxide or a nitride, it grew no metal, but nothing else either. For 7 precursors, its temperatures of decomposition were a mean 219 K from the published ones (42% of the absolute temperature; +162 K with its sign), or 120 K (23%; +40 K) if their carbon can become graphite, against 85 K for guessing their median. Many of the published ones are only upper bounds, and one is disputed. On the old cases, which are no test of the changes, it grew the metal in 19 of the 24 that did (RPBE in 4, and rev-vdW-DF2 in 2 if every adsorbate crowds every other), and wrongly in 3 of the 11 that didn't. It was off by 78 K (16%; +58 K) in 18 lowest reported temperatures of growth, against 47 K for guessing, and by 267 K (50%; +255 K) in 8 of decomposition, or 126 K (24%; +37 K) with graphite, against 86 K. Temperatures outside 50 to 650 °C count as those ends, and without graphite 9 of the 15 precursors didn't decompose below 650 °C. Most of the processes that grew the metal burn the ligands of Ru, Rh or Ir, and none confirms the model's growth from a chloride, or of a silicide or an aluminide. The model also missed our pass mark on published processes for Co, Cu, Ni, Pt, W and four nitrides, with no silicide or aluminide among them. They were listed beforehand, but the model was then changed after runs on closely related cycles, and a few weren't calculated. In rev-vdW-DF2 it grew the metal in 13 of 15 that did (7 if every adsorbate crowds every other, and 4 in RPBE), though two of those were only a Cu precursor's own decomposition. The count stayed at 13 until more of nitrogen's steps were added, which made it 14, but that came after these results had been seen, so the gain is no test. It grew the metal in just 2 of 12 more that had been set aside as poorer tests. It grew a conducting nitride in 2 of 10 that did, and only from 450 °C. Of 28 that gave an oxide, another nitride or nothing, it wrongly grew the conductor in 11 (4 with that crowding), and nothing in 14. With O₂ or O₃ as the only co-reactant, all 12 processes of Co, Cu, Ni and W really gave oxides, but it gave the metal in 7. It was off by a mean 122 K (23% of the absolute temperature; +89 K with its sign) in 11 lowest reported temperatures of growth, most of all on the nitrides, against 79 K for guessing their median. In 11 temperatures of decomposition, many only bounds and none on Cu or Ni, it was off by 264 K (51%; +264 K), or 135 K (26%; +84 K) with graphite, against 66 K. Those figures count as 650 °C the 2 that didn't grow below that, and the 7 that didn't decompose (1 with graphite)."], "members": [{"member": "CH3OH", "note": "The precursor's carbon has no sink in the model's main runs, so any that stays shuts the face, and limits the growth by assumption. A lack of deposition by the precursor alone, or a window's upper end, is therefore no sign that it's stable. In the other limit, if its carbon can also become graphite with no barrier, which may be too easy, the precursor alone first goes on depositing at 300 °C in rev-vdW-DF2. Only bare C atoms and chains become graphite, so any other fragments can jam the face, and delay that by over 100 K.", "rev-vdW-DF2": 0.0, "r²SCAN+rVV10": 0.0, "optB88-vdW": 0.0, "RPBE": 0.0}, {"member": "H2", "note": "With shared crowding, 25 K. The precursor's own deposition leaves 25 K of rev-vdW-DF2's window if its carbon can also become graphite with no barrier. At 350 °C rev-vdW-DF2 favours solid C after Ir(EtCp)(chd), by 0.88 eV an atom. The model keeps such atoms on top, for another dose to remove, so a real film may be less pure, or that solid. The precursor's carbon has no sink in the model's main runs, so any that stays shuts the face, and limits the growth by assumption. A lack of deposition by the precursor alone, or a window's upper end, is therefore no sign that it's stable. In the other limit, if its carbon can also become graphite with no barrier, which may be too easy, the precursor alone first goes on depositing at 300 °C in rev-vdW-DF2. Only bare C atoms and chains become graphite, so any other fragments can jam the face, and delay that by over 100 K.", "rev-vdW-DF2": 150.0, "r²SCAN+rVV10": 100.0, "optB88-vdW": 175.0, "RPBE": 0.0}, {"member": "H2O", "note": "With shared crowding, 0 K. The precursor's own deposition leaves 50 K of rev-vdW-DF2's window if its carbon can also become graphite with no barrier. At 325 °C rev-vdW-DF2 favours solid C after Ir(EtCp)(chd), by 0.63 eV an atom. The model keeps such atoms on top, for another dose to remove, so a real film may be less pure, or that solid. The precursor's carbon has no sink in the model's main runs, so any that stays shuts the face, and limits the growth by assumption. A lack of deposition by the precursor alone, or a window's upper end, is therefore no sign that it's stable. In the other limit, if its carbon can also become graphite with no barrier, which may be too easy, the precursor alone first goes on depositing at 300 °C in rev-vdW-DF2. Only bare C atoms and chains become graphite, so any other fragments can jam the face, and delay that by over 100 K. At 300 °C in r²SCAN+rVV10 the cycles don't settle, but swing, and their mean is given. Such swings need the model's uniform layer, and may not be real.", "rev-vdW-DF2": 175.0, "r²SCAN+rVV10": 100.0, "optB88-vdW": 175.0, "RPBE": 0.0}, {"member": "HCOOH", "note": "The precursor's carbon has no sink in the model's main runs, so any that stays shuts the face, and limits the growth by assumption. A lack of deposition by the precursor alone, or a window's upper end, is therefore no sign that it's stable. In the other limit, if its carbon can also become graphite with no barrier, which may be too easy, the precursor alone first goes on depositing at 300 °C in rev-vdW-DF2. Only bare C atoms and chains become graphite, so any other fragments can jam the face, and delay that by over 100 K. At 325 °C in optB88-vdW the cycles don't settle, but swing, and their mean is given. Such swings need the model's uniform layer, and may not be real.", "rev-vdW-DF2": 0.0, "r²SCAN+rVV10": 0.0, "optB88-vdW": 0.0, "RPBE": 0.0}, {"member": "N2H4", "note": "With shared crowding, 0 K. The precursor's own deposition leaves 0 K of rev-vdW-DF2's window if its carbon can also become graphite with no barrier. At 375 °C rev-vdW-DF2 favours solid C after Ir(EtCp)(chd), by 0.78 eV an atom. The model keeps such atoms on top, for another dose to remove, so a real film may be less pure, or that solid. The precursor's carbon has no sink in the model's main runs, so any that stays shuts the face, and limits the growth by assumption. A lack of deposition by the precursor alone, or a window's upper end, is therefore no sign that it's stable. In the other limit, if its carbon can also become graphite with no barrier, which may be too easy, the precursor alone first goes on depositing at 300 °C in rev-vdW-DF2. Only bare C atoms and chains become graphite, so any other fragments can jam the face, and delay that by over 100 K. At 325 °C in r²SCAN+rVV10; 300 to 325 °C in optB88-vdW the cycles don't settle, but swing, and their mean is given. Such swings need the model's uniform layer, and may not be real.", "rev-vdW-DF2": 100.0, "r²SCAN+rVV10": 75.0, "optB88-vdW": 100.0, "RPBE": 0.0}, {"member": "NH3", "note": "With shared crowding, 0 K. The precursor's own deposition leaves 0 K of rev-vdW-DF2's window if its carbon can also become graphite with no barrier. At 375 °C, in most or all of the last cycles, rev-vdW-DF2 favours solid C after Ir(EtCp)(chd), by 0.87 eV an atom. The model keeps such atoms on top, for another dose to remove, so a real film may be less pure, or that solid. The precursor's carbon has no sink in the model's main runs, so any that stays shuts the face, and limits the growth by assumption. A lack of deposition by the precursor alone, or a window's upper end, is therefore no sign that it's stable. In the other limit, if its carbon can also become graphite with no barrier, which may be too easy, the precursor alone first goes on depositing at 300 °C in rev-vdW-DF2. Only bare C atoms and chains become graphite, so any other fragments can jam the face, and delay that by over 100 K. At 350 to 375 °C in rev-vdW-DF2; 325 to 350 °C in optB88-vdW the cycles don't settle, but swing, and their mean is given. Such swings need the model's uniform layer, and may not be real.", "rev-vdW-DF2": 75.0, "r²SCAN+rVV10": 25.0, "optB88-vdW": 75.0, "RPBE": 0.0}, {"member": "O2", "note": "With shared crowding, 0 K. The precursor's own deposition leaves 225 K of rev-vdW-DF2's window if its carbon can also become graphite with no barrier. At 225 °C rev-vdW-DF2 favours solid C after Ir(EtCp)(chd), by 0.38 eV an atom; and IrO2 after O2, by 0.49 eV an atom. The model keeps such atoms on top, for another dose to remove, so a real film may be less pure, or that solid. The precursor's carbon has no sink in the model's main runs, so any that stays shuts the face, and limits the growth by assumption. A lack of deposition by the precursor alone, or a window's upper end, is therefore no sign that it's stable. In the other limit, if its carbon can also become graphite with no barrier, which may be too easy, the precursor alone first goes on depositing at 300 °C in rev-vdW-DF2. Only bare C atoms and chains become graphite, so any other fragments can jam the face, and delay that by over 100 K. IrO2 or IrO3 leaves as fast as its vapour pressure in the model allows at 325 to 650 °C in rev-vdW-DF2; 500 to 650 °C in r²SCAN+rVV10; 350 to 650 °C in optB88-vdW. That rate is an upper bound, and the pressure can be several powers of ten off, so any etching, onset or end of growth there is unsure. Up to 400 °C the film is etched as IrO3 in only some functionals (400 °C in rev-vdW-DF2; 400 °C in optB88-vdW; 50 to 400 °C in RPBE), so that may be their error. At 50 °C that gas's vapour pressure is about 1e-21 Pa in rev-vdW-DF2, 1e-30 Pa in r²SCAN+rVV10, 1e-22 Pa in optB88-vdW and 1e2 Pa in RPBE.", "rev-vdW-DF2": 275.0, "r²SCAN+rVV10": 250.0, "optB88-vdW": 250.0, "RPBE": 0.0}, {"member": "O2 and then H2", "note": "With shared crowding, 250 K. The precursor's own deposition leaves 250 K of rev-vdW-DF2's window if its carbon can also become graphite with no barrier. At 200 °C rev-vdW-DF2 favours solid C after Ir(EtCp)(chd), by 0.35 eV an atom; and IrO2 after O2, by 0.51 eV an atom. The model keeps such atoms on top, for another dose to remove, so a real film may be less pure, or that solid. The precursor's carbon has no sink in the model's main runs, so any that stays shuts the face, and limits the growth by assumption. A lack of deposition by the precursor alone, or a window's upper end, is therefore no sign that it's stable. In the other limit, if its carbon can also become graphite with no barrier, which may be too easy, the precursor alone first goes on depositing at 300 °C in rev-vdW-DF2. Only bare C atoms and chains become graphite, so any other fragments can jam the face, and delay that by over 100 K. IrO2 or IrO3 leaves as fast as its vapour pressure in the model allows at 325 to 650 °C in rev-vdW-DF2; 500 to 650 °C in r²SCAN+rVV10; 350 to 650 °C in optB88-vdW. That rate is an upper bound, and the pressure can be several powers of ten off, so any etching, onset or end of growth there is unsure. At 200 °C in r²SCAN+rVV10 the cycles don't settle, but swing, and their mean is given. Such swings need the model's uniform layer, and may not be real. Up to 400 °C the film is etched as IrO3 in only some functionals (375 to 400 °C in rev-vdW-DF2; 400 °C in optB88-vdW; 50 to 400 °C in RPBE), so that may be their error. At 50 °C that gas's vapour pressure is about 1e-21 Pa in rev-vdW-DF2, 1e-30 Pa in r²SCAN+rVV10, 1e-22 Pa in optB88-vdW and 1e2 Pa in RPBE.", "rev-vdW-DF2": 325.0, "r²SCAN+rVV10": 250.0, "optB88-vdW": 350.0, "RPBE": 0.0}, {"member": "O3", "note": "With shared crowding, 0 K. The precursor's own deposition leaves 225 K of rev-vdW-DF2's window if its carbon can also become graphite with no barrier. At 225 °C rev-vdW-DF2 favours solid C after Ir(EtCp)(chd), by 0.38 eV an atom; and IrO2 after O3, by 0.49 eV an atom. The model keeps such atoms on top, for another dose to remove, so a real film may be less pure, or that solid. The precursor's carbon has no sink in the model's main runs, so any that stays shuts the face, and limits the growth by assumption. A lack of deposition by the precursor alone, or a window's upper end, is therefore no sign that it's stable. In the other limit, if its carbon can also become graphite with no barrier, which may be too easy, the precursor alone first goes on depositing at 300 °C in rev-vdW-DF2. Only bare C atoms and chains become graphite, so any other fragments can jam the face, and delay that by over 100 K. IrO2 or IrO3 leaves as fast as its vapour pressure in the model allows at 325 to 650 °C in rev-vdW-DF2; 500 to 650 °C in r²SCAN+rVV10; 350 to 650 °C in optB88-vdW. That rate is an upper bound, and the pressure can be several powers of ten off, so any etching, onset or end of growth there is unsure. Up to 400 °C the film is etched as IrO3 in only some functionals (400 °C in rev-vdW-DF2; 400 °C in optB88-vdW; 50 to 400 °C in RPBE), so that may be their error. At 50 °C that gas's vapour pressure is about 1e-21 Pa in rev-vdW-DF2, 1e-30 Pa in r²SCAN+rVV10, 1e-22 Pa in optB88-vdW and 1e2 Pa in RPBE.", "rev-vdW-DF2": 275.0, "r²SCAN+rVV10": 250.0, "optB88-vdW": 250.0, "RPBE": 0.0}, {"member": "O3 and then H2", "note": "With shared crowding, 250 K. The precursor's own deposition leaves 250 K of rev-vdW-DF2's window if its carbon can also become graphite with no barrier. At 200 °C rev-vdW-DF2 favours solid C after Ir(EtCp)(chd), by 0.35 eV an atom; and IrO2 after O3, by 0.51 eV an atom. The model keeps such atoms on top, for another dose to remove, so a real film may be less pure, or that solid. The precursor's carbon has no sink in the model's main runs, so any that stays shuts the face, and limits the growth by assumption. A lack of deposition by the precursor alone, or a window's upper end, is therefore no sign that it's stable. In the other limit, if its carbon can also become graphite with no barrier, which may be too easy, the precursor alone first goes on depositing at 300 °C in rev-vdW-DF2. Only bare C atoms and chains become graphite, so any other fragments can jam the face, and delay that by over 100 K. IrO2 or IrO3 leaves as fast as its vapour pressure in the model allows at 325 to 650 °C in rev-vdW-DF2; 500 to 650 °C in r²SCAN+rVV10; 350 to 650 °C in optB88-vdW. That rate is an upper bound, and the pressure can be several powers of ten off, so any etching, onset or end of growth there is unsure. At 200 °C in r²SCAN+rVV10 the cycles don't settle, but swing, and their mean is given. Such swings need the model's uniform layer, and may not be real. Up to 400 °C the film is etched as IrO3 in only some functionals (375 to 400 °C in rev-vdW-DF2; 400 °C in optB88-vdW; 50 to 400 °C in RPBE), so that may be their error. At 50 °C that gas's vapour pressure is about 1e-21 Pa in rev-vdW-DF2, 1e-30 Pa in r²SCAN+rVV10, 1e-22 Pa in optB88-vdW and 1e2 Pa in RPBE.", "rev-vdW-DF2": 325.0, "r²SCAN+rVV10": 250.0, "optB88-vdW": 350.0, "RPBE": 0.0}], "agreement": {"margin": 25.0, "all methods but RPBE": {"on_each_member's_sign": {"agree": 7, "disagree": 0, "too_close_to_tell": 3}, "on_each_pair's_order": {"agree": 32, "disagree": 0, "too_close_to_tell": 13}}, "all methods": {"on_each_member's_sign": {"agree": 0, "disagree": 0, "too_close_to_tell": 10}, "on_each_pair's_order": {"agree": 0, "disagree": 0, "too_close_to_tell": 45}}, "r²SCAN+rVV10 against rev-vdW-DF2": {"on_each_member's_sign": {"agree": 7, "disagree": 0, "too_close_to_tell": 3}, "on_each_pair's_order": {"agree": 32, "disagree": 0, "too_close_to_tell": 13}, "mean_difference": -40.0, "mean_absolute_difference_as_percent_of_the_mean_size": 23.5, "mean_absolute_difference_in_changes_between_members_as_percent_of_their_mean_size": 23.0}, "optB88-vdW against rev-vdW-DF2": {"on_each_member's_sign": {"agree": 8, "disagree": 0, "too_close_to_tell": 2}, "on_each_pair's_order": {"agree": 40, "disagree": 0, "too_close_to_tell": 5}, "mean_difference": 2.5, "mean_absolute_difference_as_percent_of_the_mean_size": 7.4, "mean_absolute_difference_in_changes_between_members_as_percent_of_their_mean_size": 13.7}, "RPBE against rev-vdW-DF2": {"on_each_member's_sign": {"agree": 0, "disagree": 0, "too_close_to_tell": 10}, "on_each_pair's_order": {"agree": 0, "disagree": 0, "too_close_to_tell": 45}, "mean_difference": -170.0, "mean_absolute_difference_as_percent_of_the_mean_size": 100.0, "mean_absolute_difference_in_changes_between_members_as_percent_of_their_mean_size": 100.0}}}]}